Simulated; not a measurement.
{"formula": "Nb7S12", "space_group": "C2/m", "property": "Bader charges", "method": {"name": "r²SCAN+rVV10, with Bader's analysis of the density", "program": "our DFT code", "known_error": "In our tests on over 100 crystals, our DFT code's and VASP's mean charges of an element differed by 0.01 e in the median, and by about 0.3 e at most, in perchlorates, where our DFT code's match a calculation with all the electrons."}, "notes": ["Sites are numbered by element in the order of the structure's list, and are given only where an element's atoms differ by 0.05 e or more.", "A Bader charge is not an oxidation state: in a salt it's usually smaller, and in an alloy it also counts how the atoms share the space.", "Our own script averages the atoms' charges, and gives any maximum of the density on a bond between two like atoms of a non-metal or metalloid to those atoms.", "Electrons between the atoms, as in an electride, count as an atom's unless the density has a maximum there.", "The remaining notes are on the crystal's structure and ground state.", "r²SCAN+rVV10 can give a metal moments that are too large, or that the real one lacks, and can choose the wrong order."], "caution": "The crystal's structure or ground state is in some doubt; see the notes after the results.", "structure": {"cell": {"a": 5.77, "b": 9.993, "c": 12.564, "beta": 98.79}, "sites": [["Nb", "2a", 0, 0, 0], ["Nb", "4i", 0.0848, 0, 0.255], ["Nb", "8j", 0.0845, 0.3333, 0.2535], ["S", "4i", 0.2082, 0, 0.6215], ["S", "4i", 0.2923, 0, 0.8744], ["S", "8j", 0.209, 0.167, 0.1256], ["S", "8j", 0.2067, 0.3329, 0.6216]], "relaxed_in": "r²SCAN+rVV10", "starting_structure": "a guess, made by putting other elements into another crystal's structure, and relaxing or resizing it with learned potentials"}, "values": {"mean_charges_e": {"Nb": 1.61, "S": -0.94}, "charges_of_unlike_sites_e": {"Nb1": 1.72, "Nb2": 1.6, "Nb3": 1.59, "S1": -0.85, "S2": -1.03, "S3": -1.03, "S4": -0.85}, "mean_basin_volumes_Å3": {"Nb": 13.0, "S": 22.2}}, "ground_state": {"method": "r²SCAN+rVV10", "program": "our DFT code", "energy_above_hull_meV_per_atom": 18, "magnetic_order": "antiferromagnetic", "kind_of_order_is_decided_in_this_method": false}, "notes_on_the_results": {"notes": ["The remaining notes are on the crystal's structure and ground state.", "The magnetic order is undecided, since the lowest states are too close to rank with confidence."]}, "run_times": {"this_property": ["Our DFT code, r²SCAN+rVV10 single point with Bader charges (38 atoms, 144 k-points, spin-polarised): 2.1 min on 16 vCPUs (AMD EPYC)."]}}